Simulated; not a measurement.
{"material": "amorphous Y₃₉Si₃₇Sr₂₄ oxide", "family": "silicate, aluminate and oxynitride glasses", "design": {"Al": 0, "Mg": 0, "Sr": 24, "La": 0, "Y": 39, "Sc": 0, "Ta": 0, "Ti": 0, "nitrogen": 0}, "nominal_atomic_percent": {"Y": 15.21, "Si": 14.43, "Sr": 9.36, "O": 61.01}, "method": "One small cell of this glass, which a learned potential quenched from the melt. r²SCAN in the DFT code relaxed the atoms without spin, in a cell whose volume the potential had set, and HSE06 was run on the result. A gap lies between a cell's highest filled and lowest empty levels at Γ, so tail and defect states count. The formation energy is from the elements' crystals and O₂ and N₂ molecules, with no correction. The quench is many orders of magnitude faster than any real melt's, and the glass has no hydrogen or pores, so a deposited film may be denser or lighter. This composition may crystallise or unmix when it is really melted.", "check_against_measurements": "None of these values has been checked against measurements.", "atoms_in_the_cell": {"O": 48, "Si": 11, "Sr": 8, "Y": 12}, "shows_crystalline_order": false, "formation_energy_ev_per_atom": -3.406, "r2scan_gap_ev": 4.366, "hse06_gap_ev": 5.426, "relaxation": {"converged": true, "steps": 7, "energy_change_ev": -0.088, "largest_force_left_ev_per_angstrom": 0.023}, "structure_from_the_learned_potential": {"cubic_cell_side_angstrom": 10.452, "positions_angstrom": {"O": [[10.223, 4.225, 8.795], [9.199, 0.811, 8.037], [3.491, 6.998, 3.516], [3.706, 1.358, 1.791], [8.109, 9.057, 2.157], [0.262, 7.921, 5.686], [5.125, 6.491, 9.44], [9.787, 10.288, 3.918], [1.37, 9.589, 2.572], [4.239, 1.187, 7.653], [5.111, 9.501, 1.839], [10.245, 2.549, 5.392], [9.988, 5.333, 5.738], [2.939, 4.923, 1.84], [6.138, 4.432, 7.422], [1.105, 0.715, 6.839], [3.103, 4.015, 8.318], [8.762, 6.076, 2.632], [0.068, 1.629, 2.193], [7.551, 2.461, 4.368], [8.104, 5.567, 0.059], [3.324, 9.318, 8.812], [4.262, 4.586, 4.536], [1.509, 6.49, 8.67], [9.794, 8.247, 0.433], [5.272, 6.966, 5.244], [8.798, 3.593, 1.649], [4.947, 1.837, 4.776], [6.859, 10.396, 4.358], [0.43, 9.216, 8.374], [5.251, 0.493, 10.205], [1.699, 1.062, 4.3], [2.246, 3.012, 5.991], [1.03, 6.515, 2.647], [8.631, 0.403, 0.377], [2.784, 6.221, 6.067], [4.615, 3.743, 0.203], [3.541, 9.396, 6.242], [6.428, 4.979, 2.019], [7.618, 2.683, 9.328], [0.897, 1.148, 9.531], [8.847, 6.963, 7.476], [7.3, 8.821, 9.961], [6.896, 1.325, 6.633], [5.706, 9.37, 7.905], [6.233, 1.67, 1.939], [3.006, 7.356, 0.909], [8.373, 7.518, 4.938]], "Si": [[0.288, 0.365, 8.231], [8.463, 9.213, 0.57], [5.118, 0.638, 1.376], [3.943, 6.141, 4.901], [8.014, 5.046, 1.634], [1.195, 1.855, 5.66], [0.65, 0.465, 3.161], [4.23, 10.024, 7.574], [2.586, 6.467, 2.241], [9.48, 6.864, 5.957], [6.499, 1.392, 5.037]], "Sr": [[10.439, 4.223, 3.472], [8.708, 9.863, 5.964], [3.241, 1.96, 9.726], [8.385, 3.355, 6.771], [6.347, 6.976, 7.274], [6.51, 7.496, 3.252], [3.725, 10.079, 3.915], [1.544, 9.264, 0.194]], "Y": [[8.206, 1.075, 2.695], [1.344, 4.691, 7.228], [9.583, 2.518, 10.236], [9.947, 7.992, 3.109], [9.802, 6.484, 9.372], [4.436, 3.209, 6.526], [1.95, 8.117, 7.119], [5.071, 8.559, 10.151], [7.043, 0.641, 8.825], [6.337, 4.424, 9.607], [4.765, 3.521, 2.468], [3.285, 5.462, 9.982]]}}, "structure_relaxed_by_dft": {"cubic_cell_side_angstrom": 10.452, "positions_angstrom": {"O": [[10.24, 4.226, 8.82], [9.206, 0.83, 8.013], [3.484, 6.981, 3.5], [3.715, 1.36, 1.777], [8.119, 9.096, 2.153], [0.255, 7.925, 5.678], [5.129, 6.474, 9.443], [9.771, 10.273, 3.95], [1.333, 9.597, 2.576], [4.283, 1.186, 7.657], [5.106, 9.505, 1.848], [10.268, 2.566, 5.449], [9.975, 5.346, 5.731], [2.936, 4.94, 1.81], [6.14, 4.419, 7.431], [1.129, 0.707, 6.86], [3.107, 4.022, 8.309], [8.72, 6.099, 2.63], [0.05, 1.635, 2.267], [7.577, 2.41, 4.376], [8.129, 5.573, 0.035], [3.325, 9.336, 8.829], [4.277, 4.595, 4.519], [1.499, 6.501, 8.66], [9.8, 8.248, 0.458], [5.259, 6.974, 5.255], [8.828, 3.622, 1.631], [4.964, 1.84, 4.766], [6.813, 10.363, 4.367], [0.42, 9.216, 8.383], [5.264, 0.484, 10.208], [1.698, 1.043, 4.329], [2.28, 3.002, 5.993], [1.021, 6.537, 2.586], [8.638, 0.397, 0.342], [2.774, 6.217, 6.049], [4.592, 3.728, 0.179], [3.546, 9.409, 6.257], [6.432, 4.934, 1.929], [7.612, 2.683, 9.324], [0.886, 1.145, 9.533], [8.858, 6.981, 7.472], [7.311, 8.797, 9.972], [6.882, 1.311, 6.63], [5.708, 9.351, 7.916], [6.231, 1.654, 1.941], [3.032, 7.374, 0.896], [8.354, 7.52, 4.951]], "Si": [[0.285, 0.364, 8.234], [8.471, 9.221, 0.567], [5.117, 0.634, 1.371], [3.934, 6.145, 4.888], [8.023, 5.061, 1.608], [1.211, 1.85, 5.686], [0.631, 0.458, 3.208], [4.239, 10.021, 7.588], [2.587, 6.483, 2.217], [9.477, 6.87, 5.948], [6.499, 1.369, 5.033]], "Sr": [[10.416, 4.196, 3.493], [8.676, 9.855, 5.983], [3.236, 1.957, 9.696], [8.371, 3.325, 6.786], [6.338, 6.935, 7.273], [6.508, 7.556, 3.291], [3.761, 10.119, 3.94], [1.555, 9.28, 0.197]], "Y": [[8.198, 1.048, 2.704], [1.349, 4.671, 7.223], [9.567, 2.535, 10.213], [9.951, 8.009, 3.091], [9.808, 6.496, 9.365], [4.459, 3.226, 6.514], [1.943, 8.126, 7.109], [5.068, 8.549, 10.165], [7.035, 0.635, 8.837], [6.334, 4.43, 9.634], [4.751, 3.51, 2.443], [3.285, 5.465, 9.966]]}}, "run_times": ["a learned potential's quench at 7 K/ps in LAMMPS, 4 melts to a run, 4 runs (398 to 402 atoms): 2,899 to 3,041 s each on 4 vCPUs (AMD EPYC).", "a learned potential's quench of 6 small cells in LAMMPS (80 atoms): 173 s on 4 vCPUs (AMD EPYC).", "r²SCAN relaxation, 6 runs (77 to 82 atoms): 38 to 109 s each on 16 vCPUs (Intel Xeon).", "r²SCAN single point, 6 runs (77 to 82 atoms): 8 to 16 s each on 16 vCPUs (Intel Xeon).", "HSE06 single point, 6 runs (77 to 82 atoms): 21 to 38 s each on 16 vCPUs (Intel Xeon)."]}